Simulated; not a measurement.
{"formula": "Na3CmCl6", "space_group": "R3", "property": "effective masses", "method": {"name": "r²SCAN+rVV10 without spin–orbit coupling or phonons, as the bare bands' conductivity masses, averaged over each edge's carriers at 300 K", "program": "The DFT code and BoltzTraP2 26.3.1"}, "notes": ["A carrier's mass is the harmonic mean over directions.", "The distance to the next band is the least at one k-point, among the states within 0.1 eV of the edge.", "A density-of-states mass is that of one band with both spins which would hold as many carriers.", "The moments are held in their order, which a real crystal may have lost at 300 K. Another order, even of nearly the same energy, can halve or double a heavy mass.", "Values are capped at 50 mₑ. A heavier mass is only rough, and the interpolation's noise can make it far too light.", "In reality an actinide's 5f bands are much changed by spin–orbit coupling and by correlation, which are left out, so the figures for any edge that is made of them are only a rough guide.", "Coordinates of k are in the reciprocal axes of the conventional cell.", "The remaining notes are on the crystal's structure and ground state.", "Nearly all the compounds of Cm from which the hull is built are copies of like elements' compounds, so a missing competing phase is likelier than usual.", "The gap of a halide in r²SCAN+rVV10 is typically 25 to 35% too narrow, by our tests.", "With spin–orbit coupling a gap in r²SCAN+rVV10 is usually too narrow, so it needn't be nearer the real one than the gap without.", "r²SCAN+rVV10 can choose the wrong magnetic order, or give one to a crystal that really has none."], "caution": "Some of these results are doubtful; see the notes after them.", "values": {"electron_mass_mₑ": "over 50", "electron_masses_by_direction_mₑ": {"in the ab plane": "over 50", "along c": "over 50"}, "electron_density_of_states_mass_mₑ": 27, "effective_density_of_conduction_states_at_300_K_per_cm3": 3.5e+21, "conduction_bottom_at": "zone-boundary point k = (0.5, 0, 0.5)", "distance_to_the_next_conduction_band_of_its_spin_eV": 0.11, "distance_to_the_conduction_bottom_of_the_other_spin_eV": 1.27, "hole_mass_mₑ": 4.7, "hole_masses_by_direction_mₑ": {"in the ab plane": 5.5, "along c": 3.6}, "hole_density_of_states_mass_mₑ": 3.3, "effective_density_of_valence_states_at_300_K_per_cm3": 1.5e+20, "valence_top_at": "Γ", "distance_to_the_next_valence_band_of_its_spin_eV": 0.0, "distance_to_the_valence_top_of_the_other_spin_eV": 0.6}, "structure": {"cell": {"a": 6.941, "c": 18.695}, "sites": [["Na", "3a", 0, 0, 0], ["Na", "3a", 0, 0, 0.1994], ["Na", "3a", 0, 0, 0.4956], ["Cm", "3a", 0, 0, 0.6939], ["Cl", "9b", 0.0306, 0.351, 0.7659], ["Cl", "9b", 0.0316, 0.6663, 0.267]], "relaxed_in": "r²SCAN+rVV10", "starting_structure": "a guess, made by putting other elements into another crystal's structure, with its cell estimated from like compounds, by learned potentials and a fit to DFT's volumes"}, "ground_state": {"method": "r²SCAN+rVV10", "program": "dft", "energy_above_hull_meV_per_atom": 31, "magnetic_order": "ferromagnetic", "kind_of_order_is_decided_in_this_method": false}, "notes_on_the_results": {"notes": ["Electrons, whose edge lies at the zone-boundary point k = (0.5, 0, 0.5): 3600 mₑ in the ab plane and 5600 along c, with a harmonic mean of 4100. Their density-of-states mass, that of one band with both spins which would hold as many carriers as all their valleys do, is 26.9 mₑ. At the edge's own wavevector, the next band of its spin lies 0.14 eV higher. Among the states within 0.1 eV of the edge, that vertical distance falls to about 0.11 eV. The other spin's edge lies about 1.27 eV higher.", "The remaining notes are on the crystal's structure and ground state.", "The magnetic order is undecided, since the lowest states are too close to rank with confidence.", "The gap depends on the order: in r²SCAN+rVV10 and on the same k-points, another state, with opposed spins and no net moment, has a gap that is 0.08 eV wider."], "on_the_method": {"known_error": "We have no test on magnets or on bands as narrow as its electrons' and holes', whose masses depend strongly on the functional, and whose real carriers often hop as small polarons."}}, "run_times": {"this_property": ["r²SCAN+rVV10 single point with band energies, 5 runs (10 atoms, 200 k-points, spin-polarised): from 31 s (bands at 159 k-points) to 1.8 min (bands at 320 k-points) on 16 vCPUs, summing to 6.0 min.", "BoltzTraP2, band interpolation and Boltzmann transport (10 atoms, 11 bands, 197 irreducible k-points): 8 s on 4 vCPUs (AMD EPYC).", "Together these used 97 vCPU-minutes."]}}